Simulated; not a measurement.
{"material": "amorphous Ge₁₉Sb₁₃Si₉Se₅₉", "family": "chalcogenide glasses", "design": {"Ge": 19, "As": 0, "Sb": 13, "Si": 9, "Ga": 0, "chalcogens": {"Se": 100}}, "nominal_atomic_percent": {"Ge": 19, "Sb": 13, "Si": 9, "Se": 59.0}, "method": "One small cell of this glass, which a learned potential quenched from the melt. r²SCAN-D3 in the DFT code relaxed the atoms without spin, in a cell whose volume the potential had set, and HSE06 was run on the result. A gap lies between a cell's highest filled and lowest empty levels at Γ. The gap without tail states leaves about four orbitals per hundred atoms out of each band. The formation energy is from the elements' crystals, with no correction. The quench is many orders of magnitude faster than any real melt's, and the glass has no hydrogen or pores, so a deposited film may be denser or lighter. This composition may crystallise or unmix when it is really melted. In tests r²SCAN-D3 lowered the potential's resting cells by 20 to 75 meV/atom, so the potential's structures are approximate.", "check_against_measurements": "None of these values has been checked against measurements.", "atoms_in_the_cell": {"Ge": 15, "Sb": 10, "Se": 46, "Si": 7}, "shows_crystalline_order": false, "formation_energy_ev_per_atom": -0.234, "r2scan_gap_ev": 0.98, "r2scan_gap_without_tail_states_ev": 1.736, "hse06_gap_ev": 1.356, "hse06_gap_without_tail_states_ev": 2.173, "relaxation": {"converged": true, "steps": 20, "energy_change_ev": -4.229, "largest_force_left_ev_per_angstrom": 0.041}, "structure_from_the_learned_potential": {"cubic_cell_side_angstrom": 13.291, "positions_angstrom": {"Ge": [[8.188, 4.494, 13.002], [4.99, 3.997, 7.321], [12.804, 7.601, 12.783], [0.861, 2.901, 1.222], [10.913, 4.527, 0.335], [8.14, 4.592, 3.639], [5.999, 4.354, 11.344], [8.221, 7.817, 2.156], [12.537, 7.72, 8.986], [13.201, 7.166, 5.651], [11.792, 9.844, 2.558], [6.78, 6.069, 5.051], [5.396, 5.939, 1.617], [11.762, 10.506, 5.537], [7.087, 1.579, 5.221]], "Sb": [[3.55, 7.403, 12.009], [3.082, 3.208, 10.006], [9.173, 4.477, 7.368], [0.862, 3.641, 6.184], [11.368, 0.534, 0.562], [2.642, 9.605, 7.953], [6.186, 12.473, 0.319], [10.428, 10.056, 12.419], [8.154, 10.426, 8.43], [2.004, 6.425, 2.494]], "Se": [[12.909, 9.954, 0.168], [4.338, 9.578, 5.952], [1.63, 1.751, 3.264], [3.414, 2.238, 7.585], [1.08, 8.366, 3.98], [2.993, 8.35, 1.062], [0.703, 0.542, 0.011], [11.641, 2.735, 1.961], [7.554, 12.302, 10.138], [11.277, 8.262, 6.581], [12.104, 3.686, 11.63], [1.405, 7.112, 7.559], [4.143, 12.301, 8.565], [6.027, 9.141, 9.358], [12.673, 1.508, 6.072], [7.293, 11.904, 6.341], [5.188, 2.099, 10.984], [6.837, 3.767, 1.771], [10.867, 11.969, 7.326], [0.392, 0.186, 9.412], [13.174, 3.918, 8.615], [4.063, 13.263, 5.096], [4.596, 5.357, 9.287], [2.184, 11.363, 2.547], [1.088, 6.769, 11.21], [12.843, 6.128, 1.336], [9.357, 9.98, 1.609], [9.151, 5.03, 9.942], [5.874, 11.004, 2.465], [7.712, 6.618, 7.14], [10.276, 1.513, 9.015], [12.386, 5.08, 4.877], [7.015, 7.257, 0.185], [4.43, 11.226, 12.083], [4.578, 5.179, 5.31], [4.539, 0.84, 1.442], [0.907, 11.042, 6.443], [4.057, 4.947, 12.936], [9.791, 6.184, 2.899], [10.588, 7.513, 11.938], [9.213, 2.665, 4.541], [8.801, 2.162, 12.265], [7.086, 2.748, 7.539], [13.091, 10.043, 9.84], [12.022, 12.563, 2.84], [6.62, 8.177, 3.895]], "Si": [[5.043, 11.668, 6.485], [0.877, 13.189, 2.228], [10.124, 3.099, 10.67], [12.449, 1.769, 8.301], [4.183, 12.447, 2.921], [12.922, 11.652, 8.245], [5.537, 11.229, 10.099]]}}, "structure_relaxed_by_dft": {"cubic_cell_side_angstrom": 13.291, "positions_angstrom": {"Ge": [[7.847, 3.956, 0.04], [5.005, 4.212, 7.795], [12.851, 7.941, 12.839], [0.758, 3.403, 1.456], [10.229, 4.98, 0.503], [8.021, 4.553, 3.762], [6.065, 4.37, 11.476], [8.164, 8.023, 2.016], [12.7, 7.635, 8.895], [0.02, 7.253, 5.509], [11.631, 10.516, 2.115], [6.611, 5.972, 5.191], [5.223, 5.819, 1.846], [11.989, 10.585, 5.489], [7.73, 1.267, 5.19]], "Sb": [[3.57, 6.981, 12.072], [2.995, 2.727, 10.264], [9.08, 3.927, 7.529], [1.062, 3.472, 6.402], [11.524, 1.169, 0.053], [2.673, 9.651, 7.784], [6.107, 12.383, 0.0], [10.88, 10.665, 11.902], [8.129, 9.842, 8.249], [1.826, 6.742, 2.478]], "Se": [[13.173, 10.363, 13.252], [4.194, 9.527, 5.691], [1.708, 2.124, 3.443], [3.344, 2.216, 7.713], [1.128, 8.713, 4.043], [2.998, 8.435, 0.964], [1.08, 1.173, 0.183], [11.38, 3.04, 1.853], [7.764, 11.738, 10.037], [11.46, 8.371, 6.536], [11.95, 3.188, 11.62], [1.513, 7.179, 7.426], [4.445, 12.193, 8.334], [5.904, 8.798, 9.187], [12.731, 1.422, 6.224], [7.48, 11.29, 6.133], [5.429, 2.044, 10.95], [6.613, 3.465, 2.17], [10.867, 11.805, 7.425], [0.197, 0.143, 9.708], [13.136, 3.848, 8.748], [4.6, 0.012, 4.956], [3.275, 5.215, 9.618], [2.227, 11.656, 2.607], [0.986, 6.813, 11.297], [12.671, 6.727, 1.534], [9.641, 11.261, 0.763], [8.691, 4.536, 10.21], [5.889, 10.94, 2.185], [7.759, 6.215, 7.251], [10.127, 1.341, 9.006], [12.716, 5.173, 4.742], [6.793, 6.866, 0.267], [4.334, 11.11, 11.768], [4.408, 5.19, 5.561], [4.603, 0.826, 1.199], [1.024, 11.38, 6.553], [3.765, 4.709, 0.014], [9.593, 6.032, 2.763], [10.65, 8.012, 11.943], [9.523, 3.013, 4.763], [8.766, 1.582, 12.494], [7.085, 2.192, 7.298], [0.059, 9.935, 9.775], [12.159, 12.965, 2.753], [6.693, 8.016, 4.044]], "Si": [[5.217, 11.478, 6.257], [1.022, 0.278, 2.322], [9.876, 2.722, 10.848], [12.35, 1.741, 8.448], [4.358, 12.498, 2.787], [12.905, 11.661, 8.39], [5.631, 10.932, 9.926]]}}, "run_times": ["a learned potential's quench at 0.5 K/ps in LAMMPS, 4 melts to a run, 4 runs (400 atoms): 6,946 to 8,369 s each on 4 vCPUs (AMD EPYC).", "a learned potential's quench of 6 small cells in LAMMPS (78 atoms): 274 s on 4 vCPUs (AMD EPYC).", "r²SCAN-D3 relaxation, 6 runs (78 to 79 atoms): 194 to 476 s each on 16 vCPUs (AMD EPYC).", "r²SCAN-D3 single point, 6 runs (78 to 79 atoms): 10 to 16 s each on 16 vCPUs (AMD EPYC, Intel Xeon).", "HSE06 single point, 6 runs (78 to 79 atoms): 28 to 48 s each on 16 vCPUs (AMD EPYC, Intel Xeon)."]}